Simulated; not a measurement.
{"reaction": "IrH(CO)4 + NH2 → Ir(CO)4 + NH3", "what": "Abstraction in the gas: NH2 takes H from Ir.", "about": "One reaction of two uncharged molecules in the gas. The first is a precursor for atomic layer or chemical vapour deposition, a fragment of one or the product of its earlier exchanges, and the other a co-reactant, etchant, by-product or radical that it may meet. Such reactions run where doses overlap, and are only analogues of those on a surface. The reaction was listed by rule, so the same pair may react faster in another way, and its molecules may never have been made. Each is taken as a monomer, though some, such as BH3 and many of Al's, dimerise. Formulas show which atoms are joined, and no multiple bonds.", "method": {"program": "PySCF 2.15.1, in Gaussian basis sets with density fitting. Elements beyond Kr have scalar-relativistic core potentials, and lighter ones no relativity.", "search": "The learned potential OrbMol-v2 searched each molecule's shapes, conformers and spins. It sought the path from random guesses with the bonds half made, and by drawing the free molecules together, and followed each saddle down on both sides. Isomers of one complex are taken to interconvert freely.", "structures": "The lowest few forms of each molecule and the lowest path's saddles were relaxed in ωB97X-D3(BJ), in def2-TZVP with def2-SVP on C and H. So were that path's intermediates, and the reactants' complex and the deepest one where the potential binds them by over 34 kJ/mol, in one whole spin. That functional also gave the harmonic vibrations (by finite differences), the dipoles, the Mayer bond orders and the Hirshfeld charges, whose free atoms are spherical, spin-restricted Hartree–Fock ones.", "energies": "Single points on those structures in def2-TZVPD, with no counterpoise correction. ωB97M-V is the main method, and each molecule has the spin that is lowest in it. Open shells are unrestricted, and so is a singlet saddle, pair's complex or molecule with a partly filled d shell, where ωB97X-D3(BJ) finds that lower. Those states were tested for stability only in that functional, from which the others start. The d⁰ molecules of Cr, Ru and Os were tested too, unless a doubt says otherwise, but are taken as open shells only where all four functionals prefer that by 8 kJ/mol or more, since exact exchange favours it. Other singlet molecules are restricted and untested. r²SCAN has no exact exchange, and usually puts barriers too low. Spin–orbit coupling is left out, but for the levels of free O, OH and halogen atoms, which are from separate first-order PBE0 runs in our DFT code.", "CCSD(T)": "On restricted Hartree–Fock orbitals with a frozen core, in def2-TZVPP, plus MP2's change on going to def2-QZVPP. It isn't extrapolated to a complete basis. Transition metals' outer s and p shells, and the d shells of Ga to Br and In to I, are correlated in these valence bases with no counterpoise correction, which overbinds their saddles and complexes (by up to 26 kJ/mol, or 39%, in a few tests in MP2).", "thermal_terms": "Ideal gases at 1 bar, of rigid rotors with unscaled harmonic vibrations, each in one conformer. The entropy of modes under about 100 cm⁻¹ is damped by Grimme's formula. All the methods share these terms.", "rates": "Transition-state theory from the free reactants over each saddle, with Eckart's tunnelling. That is in series with their meeting, as hard spheres 5 Å across, and with the products' parting, by detailed balance with such a meeting (or for a single product, with its falling apart at kT/h). They're forward rates, in the limit of high pressure, with any complex in a steady state. An error of 10 kJ/mol changes one eightfold at 300 °C. The shared entropies' error can be tenfold too, and isn't in the spread."}, "known_errors": ["Against measurements on small molecules, ωB97M-V missed three of our five marks. Its reaction enthalpies are off by 7 kJ/mol on average (8%) in 27 cases with no transition metal, which passed, and by 20 (24%) in 14 with one, which missed. Its 16 rates of abstraction are off threefold on average, which passed. Its 12 other rates are off twentyfold, and their changes between like cases by 106%, which missed. The worst are its only two of transition metals: Ti(NMe2)4 with NH3 is ten million times too slow, for no known reason, and Fe(CO)4 with H2, which changes spin, 20,000 times too fast. Its 20 activation energies are off by 7 kJ/mol (42%), which missed. In that order CCSD(T), which lacks that Ti case, is off by 6%, 16%, elevenfold, eightfold and 21%. Four more cases have no calculated rate. Nearly all the rates are of silanes and germanes, and none is of Mo, W, Ru, Rh or Ir, nor of an exchange between centres, a silylation, an addition to an oxo or a transfer of O.", "In 47 random cases with a rate, most of them small, a separate search from other random starts gave one over ten times higher in 1 (2%), by 300,000 times, and over ten times lower in 2.", "DFT refines only the potential's lowest saddle for a stage, unless that fails. "], "molecules": {"IrH(CO)4": {"spin": "singlet", "reacting_bonds": ["Ir–H 1.62 Å, order 0.76"], "charges_e": ["Ir -0.02"], "dipole_D": 0.79, "symmetry_number": 3}, "NH2": {"spin": "doublet", "dipole_D": 1.95, "symmetry_number": 2}, "Ir(CO)4": {"spin": "doublet", "charges_e": ["Ir -0.04"], "dipole_D": 0.0, "symmetry_number": 4}, "NH3": {"spin": "singlet", "reacting_bonds": ["N–H 1.01 Å, order 1.00"], "charges_e": ["N -0.33"], "dipole_D": 1.7, "symmetry_number": 3}}, "reaction_enthalpy_at_298_K_kJ_mol": {"ωB97M-V": -134.4, "PW6B95-D3(BJ)": -150.7, "PBE0-D3(BJ)": -143.6, "r²SCAN-D4": -137.1, "CCSD(T)": -134.8, "range": "16.3 kJ/mol, 12% of their mean size", "signs": "agree"}, "of_which_zero_point_kJ_mol": 17.2, "reaction_entropy_at_298_K_J_mol_K": -2.8, "ωB97M-V_reaction_free_energy_at_1_bar_kJ_mol": {"100 °C": -133.3, "200 °C": -132.8, "300 °C": -132.1, "400 °C": -131.4}, "paths": [{"whole_spin": "doublet", "tries": 312, "path": "The lowest found. A lower one may exist.", "stages": [{"saddle_between": "the reactants' complex and the products' complex, by descents in DFT", "imaginary_mode_cm-1": "192i", "enthalpy_over_the_free_reactants_at_298_K_kJ_mol": {"ωB97M-V": 1.4, "PW6B95-D3(BJ)": -3.6, "PBE0-D3(BJ)": -8.0, "r²SCAN-D4": -10.7, "range": "12.1 kJ/mol, of values near zero", "signs": "too near zero to tell"}, "of_which_zero_point_kJ_mol": 4.2, "entropy_at_298_K_J_mol_K": -125.8, "parting": ["Ir–H 1.66 Å, order 0.60"], "forming": ["N–H 1.74 Å, order 0.13"], "charge_on_the_first_reactants_atoms_e": 0.01, "spin_on_them": 0.17, "structure_Å": "Ir 0.00 0.00 0.00; C -1.49 -0.88 -0.89; O -2.39 -1.40 -1.36; C 1.20 0.08 -1.56; O 1.90 0.12 -2.46; C 1.13 -1.11 1.13; O 1.76 -1.75 1.83; C -0.08 1.91 0.32; O -0.16 3.03 0.55; H -1.02 -0.11 1.31; N -2.04 0.27 2.66; H -1.35 0.86 3.14; H -2.62 0.95 2.15"}], "lowest_complexes_found": [{"what": "the reactants' complex", "enthalpy_over_the_free_reactants_at_298_K_kJ_mol": {"ωB97M-V": -7.7, "PW6B95-D3(BJ)": -7.9, "PBE0-D3(BJ)": -7.4, "r²SCAN-D4": -9.0, "range": "1.6 kJ/mol, of values near zero", "signs": "agree"}, "entropy_at_298_K_J_mol_K": -103.9, "parting": ["Ir–H 1.62 Å, order 0.76"], "forming": ["N–H 4.53 Å, order 0.00"], "charge_on_the_first_reactants_atoms_e": 0.01, "spin_on_them": 0.05}]}], "rates": {"°C": [100, 200, 300, 400], "log10_rate_constant_cm3_per_molecule_and_s": {"ωB97M-V": [-13.3, -13.1, -13.0, -13.0], "PW6B95-D3(BJ)": [-12.6, -12.6, -12.6, -12.6], "PBE0-D3(BJ)": [-12.0, -12.1, -12.2, -12.2], "r²SCAN-D4": [-11.6, -11.8, -11.9, -12.0], "range": [1.7, 1.3, 1.1, 1.0]}, "ωB97M-V_log10_chance_per_collision": [-4.0, -3.9, -3.9, -3.8], "ωB97M-V_limited_at_300_°C_by": "a saddle", "ωB97M-V_tunnelling_factor_at_the_highest_saddle": [1.0, 1.0, 1.0, 1.0]}, "doubts": ["An open 5d shell has strong spin–orbit coupling, which is left out, and can move these energies by tens of kJ/mol.", "Some of these results are doubtful; see the notes after them."], "notes_on_the_results": {"doubts": ["Its highest saddle lies below the free reactants in electronic energy, where transition-state theory overstates the rate. No barrier was sought on the way into the complex before it."]}, "run_times": ["search over shapes, conformers and spins, with the learned potential OrbMol-v2, 4 runs (3 to 10 atoms): 9 to 35 s each on 4 vCPUs (AMD EPYC).", "ωB97X-D3(BJ) relaxations and vibrations, and single points in four functionals, in PySCF, 2 runs (9 to 10 atoms): 663 to 1,045 s each on 8 vCPUs (AMD EPYC).", "ωB97X-D3(BJ) relaxations and vibrations, and single points in four functionals, in PySCF, 2 runs (3 to 4 atoms): 12 to 16 s each on 4 vCPUs (AMD EPYC).", "search for a reaction's path, with the learned potential OrbMol-v2, 2 runs (13 atoms): 322 to 388 s each on 16 vCPUs (AMD EPYC, Intel Xeon).", "ωB97X-D3(BJ) saddle search and vibrations, and single points in four functionals, in PySCF (13 atoms): 3,559 s on 8 vCPUs (AMD EPYC).", "ωB97X-D3(BJ) relaxation of a complex, its vibrations, and single points in four functionals, in PySCF (13 atoms): 3,010 s on 8 vCPUs (AMD EPYC).", "CCSD(T) in a triple-zeta basis, and MP2 in that and a quadruple-zeta one, in PySCF (10 atoms): 3,558 s on 16 vCPUs (AMD EPYC).", "CCSD(T) in a triple-zeta basis, and MP2 in that and a quadruple-zeta one, in PySCF, 2 runs (3 to 4 atoms): 8 to 11 s each on 4 vCPUs (AMD EPYC).", "CCSD(T) in a triple-zeta basis, and MP2 in that and a quadruple-zeta one, in PySCF (9 atoms): 9,519 s on 32 vCPUs (AMD EPYC)."]}